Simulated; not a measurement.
{"subject": "Diffusion of the Si vacancy along the coincidence interface of C54 TiSi2(001) with Si-terminated 3C-SiC(111)", "series": ["Vacancies, alone or with a guest, diffusing along the coincidence interface of C54 TiSi2(001) with Si-terminated 3C-SiC(111), in which the moving element changes", "Diffusion of the Si vacancy along interfaces of TiSi2 (C54), in which the liner or cap changes"], "method": "Plane-wave PAW r²SCAN, at a cutoff of 390 eV, with no spin–orbit coupling, zero-point energy, tunnelling or entropy. The periodic cell has 119 sites and one defect, 8.2 Å from its images. Its size is fixed, as are the atoms at its second interface, 14.9 Å away through the TiSi2 and 10.3 Å on the other side. The perfect crystal's cell has 96 sites, and meshes that are about as dense. A learned potential proposed the defect's forms and the hops between them, some of several atoms at once, from 4.5 Å into the TiSi2, where heights are negative, to 1.0 Å beyond the interface. Any Si site of the SiC in that zone counted as the wire's do. An optimiser of ours then relaxed on r²SCAN's forces the forms that might be lowest, and the forms and saddles of the lowest routes, aiming at 0.03 eV/Å, on 6 k-points and with a Gaussian smearing of 0.25 eV. Those runs had no spin. Hops in which atoms pass from site to site in a ring round the cell, or that take an antisite about half its width from the rest of the defect, were left out. Each relaxed hop was traced from end to end, in steps that move no atom by more than about 1 Å, so a short one may have no points but its ends and its top. No frequencies were calculated. Each energy is a single point on 39 k-points, with a search for lower electronic states, extrapolated from a smearing of 0.15 eV. There the program solves a few k-points and interpolates to the rest, and the search's trials take a coarser mesh. The other methods are such single points on r²SCAN's deciding structures, on 39 k-points, scaled to their own volume of TiSi2: PBEsol (390 eV, lengths × 0.996) and RPBE (390 eV, lengths × 1.0114). Lengths, charges and moments are r²SCAN's. A route is a chain of hops that carries the defect on without end, at least partly along the named direction, and its migration barrier is its highest point over that defect's lowest form. Either element could hop into the vacancy, making antisites near it (up to three in the search's starts), so the defect is any such group that lacks one Si atom, and it travels whole. Routes that need a second vacancy are left out. The clean interface has the crystal's composition, and a strongly bound defect may mean that a real one doesn't. Each migration barrier counts from the lowest state in its own cell, so where the interface binds the mover it can have a higher one than the crystal and still carry more.", "known_errors": "In random cases without a gap, a second search, twice as hard and on another potential, changed the easiest direction's value by 0.03 eV on average (2% of the mean value), and by over 0.1 eV in 4 of 32, and the other direction's by 0.02 eV on average (1% of the mean value), and by over 0.1 eV in 3 of 32. In tests, mostly of metals' grain boundaries, a new search in a cell of about twice the area changed the easiest direction's value by 0.15 eV on average (8% of the mean value), and by over 0.1 eV in 7 of 12, and the other direction's by 0.13 eV on average (6% of the mean value), and by over 0.1 eV in 3 of 11. One ordered boundary or interface at 0 K isn't a real one, which is more disordered and has many routes. ", "lab_check": "This sort missed its lab check, of activation energies along wires' interfaces. Differences between liners or caps were off by 0.39 eV, or 128% of their measured size. Real liners and caps are often amorphous, and ours are crystals.", "clean_interface": {"method": "r²SCAN", "surface_cells_of_wire_and_partner": [3, 7], "angle_between_their_shortest_lattice_vectors_deg": 10.7, "wire_strain_percent": 0, "partner_principal_strains_percent": [1.6, 1.0], "wire_thickness_A": 14.9, "partner_thickness_A": 10.3, "wire_atoms_in_a_full_layer": 9, "wire_atoms_added_at_the_interface": 0, "wires_outer_layers": [{"atoms": 9, "spacing_from_the_partners_first_layer_A": 2.26}], "pairs_across_the_interface": {"Si-C": {"shortest_A": 3.11}, "Si-Si": {"shortest_A": 2.36, "within_2.66_A": {"pairs_per_nm2": 10.2, "mean_A": 2.51}}, "Ti-C": {"shortest_A": 2.49, "within_2.83_A": {"pairs_per_nm2": 3.4, "mean_A": 2.57}}, "Ti-Si": {"shortest_A": 2.61, "within_3.25_A": {"pairs_per_nm2": 15.3, "mean_A": 2.81}}}, "work_of_separation_J_m2": 2.83, "parted_face": "The faces keep the interface's own arrangement or number of atoms, so they aren't both perfect.", "work_of_adhesion_against_a_perfect_face_J_m2": 2.8, "work_of_parting_one_layer_within_the_wire_J_m2": 2.85, "found_by": "learned potentials' searches over translations and the number of the wire's formula units, with the lowest forms relaxed in r²SCAN. The orientation and termination were chosen, and the interface was kept sharp.", "antisites": "The clean interface already has Ti on a site of the crystal's Si (0.8 Å from the plane) and Si on a site of the crystal's Ti (1.4 Å from the plane). Sites here are named by their atoms in the clean cell. So a guest or vacancy in such an atom's place is really on the other sublattice, and its binding includes that antisite's removal, while the other element in its place restores the crystal's order."}, "doubts": ["Some of these results are doubtful; see the notes after them."], "in_the_perfect_crystal": [{"defect": "the Si vacancy", "searched": {"PET-MAD": {"starts": 250, "forms": 206, "paths": 24}, "r²SCAN": {"forms": 7, "paths": 1}}, "forms": [{"form": "A", "emptiest_Si_site_before_it_was_emptied": {"neighbours_A": {"Si": [2.52, 2.52, 2.67, 2.79, 2.79, 3.19, 3.19, 3.19, 3.19], "Ti": [2.55, 2.55, 2.74, 2.74, 2.78]}, "next_atom_beyond_those_A": 4.18, "Voronoi_volume_A3": 13.9}, "nearest_atom_to_that_site_now_A": 2.52, "over_the_lowest_form_eV": {"r²SCAN": 0.0}}, {"form": "B", "antisites": ["Ti on Si, 2.8 Å from the empty site"], "element_of_the_empty_site": "Ti", "emptiest_Ti_site_before_it_was_emptied": {"neighbours_A": {"Si": [2.55, 2.55, 2.55, 2.55, 2.74, 2.74, 2.74, 2.74, 2.78, 2.78], "Ti": [3.19, 3.19, 3.19, 3.19]}, "next_atom_beyond_those_A": 4.18, "Voronoi_volume_A3": 14.0}, "nearest_atom_to_that_site_now_A": 2.24, "over_the_lowest_form_eV": {"r²SCAN": 1.74}}, {"form": "C", "antisites": ["Ti on Si, 2.7 Å from the empty site"], "element_of_the_empty_site": "Ti", "emptiest_Ti_site_before_it_was_emptied": {"neighbours_A": {"Si": [2.55, 2.55, 2.55, 2.55, 2.74, 2.74, 2.74, 2.74, 2.78, 2.78], "Ti": [3.19, 3.19, 3.19, 3.19]}, "next_atom_beyond_those_A": 4.18, "Voronoi_volume_A3": 14.0}, "nearest_atom_to_that_site_now_A": 2.36, "over_the_lowest_form_eV": {"r²SCAN": 1.93}}, {"form": "D", "antisites": ["Ti on Si, 4.2 Å from the empty site"], "element_of_the_empty_site": "Ti", "emptiest_Ti_site_before_it_was_emptied": {"neighbours_A": {"Si": [2.55, 2.55, 2.55, 2.55, 2.74, 2.74, 2.74, 2.74, 2.78, 2.78], "Ti": [3.19, 3.19, 3.19, 3.19]}, "next_atom_beyond_those_A": 4.18, "Voronoi_volume_A3": 14.0}, "nearest_atom_to_that_site_now_A": 2.41, "over_the_lowest_form_eV": {"r²SCAN": 2.28}}, {"form": "E", "antisites": ["Si on Ti, 2.7 Å from the empty site"], "atoms_between_sites": ["Ti"], "element_of_the_empty_site": "Si", "emptiest_Si_site_before_it_was_emptied": {"neighbours_A": {"Si": [2.52, 2.52, 2.67, 2.79, 2.79, 3.19, 3.19, 3.19, 3.19], "Ti": [2.55, 2.55, 2.74, 2.74, 2.78]}, "next_atom_beyond_those_A": 4.18, "Voronoi_volume_A3": 13.9}, "nearest_atom_to_that_site_now_A": 1.78, "host_atoms_well_off_their_sites": 1, "over_the_lowest_form_eV": {"r²SCAN": 2.68}}, {"form": "F", "antisites": ["Si on Ti, 5.5 Å from the empty site"], "atoms_between_sites": ["Si", "Si", "Si", "Ti"], "element_of_the_empty_site": "Si", "emptiest_Si_site_before_it_was_emptied": {"neighbours_A": {"Si": [2.52, 2.52, 2.67, 2.79, 2.79, 3.19, 3.19, 3.19, 3.19], "Ti": [2.55, 2.55, 2.74, 2.74, 2.78]}, "next_atom_beyond_those_A": 4.18, "Voronoi_volume_A3": 13.9}, "nearest_atom_to_that_site_now_A": 1.53, "host_atoms_well_off_their_sites": 4, "over_the_lowest_form_eV": {"r²SCAN": 2.68}}], "main_hops": [{"hop": 1, "between_forms": ["A", "A"], "atoms_that_move_A": [["Si", 2.64]], "Si_at_the_top": {"neighbours_A": {"Si": [2.3, 2.41], "Ti": [2.5, 2.52, 2.55, 2.71]}, "next_atom_beyond_those_A": 3.17, "Voronoi_volume_A3": 16.7, "Bader_charge_e": -0.75}, "top_over_its_two_ends_eV": {"r²SCAN": [0.39, 0.39]}, "top_over_the_lowest_form_eV": {"r²SCAN": 0.39}}], "lowest_route_in_any_direction": {"hops_in_a_repeat": 2, "repeat_A": 4.78, "highest_hop": 1, "migration_barrier_eV": {"r²SCAN": 0.39, "PBEsol": 0.48, "RPBE": 0.41}}}], "at_the_interface": [{"defect": "the Si vacancy", "searched": {"PET-MAD": {"starts": 796, "forms": 261, "paths": 182}, "r²SCAN": {"forms": 10, "paths": 10, "further_tops_looked_at": 13}}, "forms": [{"form": "A", "emptiest_Si_site_before_it_was_emptied": {"height_A": -1.18, "neighbours_A": {"Ti": [2.53, 2.62, 2.68], "Si": [2.54, 2.56, 2.58, 2.58, 2.91, 3.11, 3.12]}, "next_atom_beyond_those_A": 3.2, "Voronoi_volume_A3": 14.8}, "nearest_atom_to_that_site_now_A": 2.46, "over_the_lowest_form_eV": {"r²SCAN": 0.0}}, {"form": "B", "emptiest_Si_site_before_it_was_emptied": {"height_A": -1.41, "neighbours_A": {"Si": [2.42, 2.46, 2.56, 2.62, 2.86, 2.99], "Ti": [2.65, 2.68]}, "next_atom_beyond_those_A": 3.12, "Voronoi_volume_A3": 15.4}, "nearest_atom_to_that_site_now_A": 2.1, "over_the_lowest_form_eV": {"r²SCAN": 0.11}}, {"form": "C", "emptiest_Si_site_before_it_was_emptied": {"height_A": -1.22, "neighbours_A": {"Si": [2.39, 2.55, 2.6, 2.91, 2.97, 3.05, 3.12], "Ti": [2.5, 2.6, 2.66, 2.72], "C": [3.11]}, "next_atom_beyond_those_A": 3.46, "Voronoi_volume_A3": 14.5}, "nearest_atom_to_that_site_now_A": 1.51, "host_atoms_well_off_their_sites": 1, "over_the_lowest_form_eV": {"r²SCAN": 0.16}}, {"form": "D", "atoms_between_sites": ["Ti"], "element_of_the_empty_site": "Ti", "emptiest_Ti_site_before_it_was_emptied": {"height_A": -0.83, "neighbours_A": {"C": [2.49], "Si": [2.58, 2.6, 2.61, 2.65, 2.68, 2.73, 2.75, 2.86, 2.88], "Ti": [2.85, 3.15, 3.24]}, "next_atom_beyond_those_A": 3.85, "Voronoi_volume_A3": 14.5}, "nearest_atom_to_that_site_now_A": 2.2, "host_atoms_well_off_their_sites": 1, "over_the_lowest_form_eV": {"r²SCAN": 0.28}}, {"form": "E", "atoms_between_sites": ["Si", "Si", "Ti"], "element_of_the_empty_site": "Ti", "emptiest_Ti_site_before_it_was_emptied": {"height_A": -0.83, "neighbours_A": {"C": [2.49], "Si": [2.58, 2.6, 2.61, 2.65, 2.68, 2.73, 2.75, 2.86, 2.88], "Ti": [2.85, 3.15, 3.24]}, "next_atom_beyond_those_A": 3.85, "Voronoi_volume_A3": 14.5}, "nearest_atom_to_that_site_now_A": 1.91, "host_atoms_well_off_their_sites": 2, "over_the_lowest_form_eV": {"r²SCAN": 0.39}}, {"form": "F", "emptiest_Si_site_before_it_was_emptied": {"height_A": -3.44, "neighbours_A": {"Si": [2.42, 2.42, 2.55, 2.58, 2.77, 2.95, 3.01], "Ti": [2.48, 2.63, 2.73, 2.9]}, "next_atom_beyond_those_A": 3.19, "Voronoi_volume_A3": 13.6}, "nearest_atom_to_that_site_now_A": 2.21, "over_the_lowest_form_eV": {"r²SCAN": 0.45}}, {"form": "G", "emptiest_Si_site_before_it_was_emptied": {"height_A": -1.08, "neighbours_A": {"Si": [2.44, 2.58, 2.59, 2.96], "Ti": [2.52, 2.58, 2.59, 2.69]}, "next_atom_beyond_those_A": 3.12, "Voronoi_volume_A3": 14.7}, "nearest_atom_to_that_site_now_A": 2.37, "over_the_lowest_form_eV": {"r²SCAN": 0.59}}, {"form": "H", "emptiest_Si_site_before_it_was_emptied": {"height_A": -3.27, "neighbours_A": {"Si": [2.53, 2.54, 2.67, 2.73, 2.94, 2.97, 3.19, 3.23, 3.26], "Ti": [2.55, 2.68, 2.69, 2.76, 2.8]}, "next_atom_beyond_those_A": 4.11, "Voronoi_volume_A3": 14.2}, "nearest_atom_to_that_site_now_A": 2.48, "over_the_lowest_form_eV": {"r²SCAN": 0.87}}, {"form": "I", "emptiest_Si_site_before_it_was_emptied": {"height_A": -1.18, "neighbours_A": {"Si": [2.43, 2.5, 2.7], "Ti": [2.55, 2.55, 2.66, 2.68]}, "next_atom_beyond_those_A": 2.99, "Voronoi_volume_A3": 14.9}, "nearest_atom_to_that_site_now_A": 2.3, "over_the_lowest_form_eV": {"r²SCAN": 0.98}}], "main_hops": [{"hop": 1, "between_forms": ["A", "C"], "atoms_that_move_A": [["Si", 2.41], ["Si", 0.87]], "Si_at_the_top": {"height_A": -1.39, "neighbours_A": {"Si": [2.42, 2.43, 2.51, 2.54], "Ti": [2.51]}, "next_atom_beyond_those_A": 2.88, "Voronoi_volume_A3": 17.2, "Bader_charge_e": -0.53}, "top_over_its_two_ends_eV": {"r²SCAN": [0.7, 0.54]}, "top_over_the_lowest_form_eV": {"r²SCAN": 0.7}}, {"hop": 2, "between_forms": ["C", "H"], "atoms_that_move_A": [["Si", 2.51], ["Si", 1.41]], "Si_at_the_top": {"height_A": -1.68, "neighbours_A": {"Si": [2.35, 2.63, 2.65, 2.99, 3.09, 3.11], "Ti": [2.53, 2.58, 2.76]}, "next_atom_beyond_those_A": 3.49, "Voronoi_volume_A3": 17.4, "Bader_charge_e": -0.44}, "top_over_its_two_ends_eV": {"r²SCAN": [0.97, 0.26]}, "top_over_the_lowest_form_eV": {"r²SCAN": 1.12}}, {"hop": 3, "between_forms": ["A", "I"], "atoms_that_move_A": [["Si", 3.08]], "Si_at_the_top": {"height_A": -1.3, "neighbours_A": {"Si": [2.43, 2.43, 2.63, 2.77, 2.95, 3.02], "Ti": [2.56, 2.64, 3.04]}, "next_atom_beyond_those_A": 3.16, "Voronoi_volume_A3": 15.9, "Bader_charge_e": -0.35}, "top_over_its_two_ends_eV": {"r²SCAN": [1.13, 0.15]}, "top_over_the_lowest_form_eV": {"r²SCAN": 1.13}}, {"hop": 4, "between_forms": ["H", "I"], "atoms_that_move_A": [["Si", 2.58], ["Si", 2.27]], "Si_at_the_top": {"height_A": -3.53, "neighbours_A": {"Si": [2.35, 2.49], "Ti": [2.53, 2.53, 2.68, 2.78]}, "next_atom_beyond_those_A": 3.22, "Voronoi_volume_A3": 16.7, "Bader_charge_e": -0.62}, "top_over_its_two_ends_eV": {"r²SCAN": [0.41, 0.3]}, "top_over_the_lowest_form_eV": {"r²SCAN": 1.28}}], "lowest_route_along_[110]": {"hops_in_a_repeat": 4, "repeat_A": {"[110]": 7.12, "the normal to [110]": 4.13}, "highest_hop": 4, "migration_barrier_eV": {"r²SCAN": 1.28, "PBEsol": 1.21, "RPBE": 1.18}}, "lowest_route_along_the_normal_to_[110]": {"hops_in_a_repeat": 4, "repeat_A": {"[110]": 7.12, "the normal to [110]": 4.13}, "highest_hop": 4, "migration_barrier_eV": {"r²SCAN": 1.28, "PBEsol": 1.21, "RPBE": 1.18}}}], "result": {"in the perfect crystal": {"migration_barrier_eV": {"r²SCAN": 0.39, "PBEsol": 0.48, "RPBE": 0.41}}, "along [110]": {"migration_barrier_eV": {"r²SCAN": 1.28, "PBEsol": 1.21, "RPBE": 1.18}}, "along the normal to [110]": {"migration_barrier_eV": {"r²SCAN": 1.28, "PBEsol": 1.21, "RPBE": 1.18}}, "segregation_energy_eV_negative_if_bound": {"r²SCAN": -1.96, "PBEsol": -1.86, "RPBE": -1.76}, "easiest_top_over_the_lowest_state_in_the_perfect_crystal_eV": {"r²SCAN": -0.68, "PBEsol": -0.65, "RPBE": -0.59}, "easiest_direction_less_the_perfect_crystal_eV": {"r²SCAN": 0.89, "PBEsol": 0.72, "RPBE": 0.77}, "agreement": "The methods agree on the sign. In r²SCAN, PBEsol and RPBE the migration barrier is higher along the interface. They span 0.17 eV, or 19% of the largest.", "with_the_segregation_energy_counted": {"about": "That difference plus the segregation energy is the change in the activation energy of the flux that this defect carries, while it's dilute and in equilibrium with the perfect crystal. A strongly bound one soon fills its sites, and then gains less. Another defect may carry more.", "easiest_direction_less_the_perfect_crystal_eV": {"r²SCAN": -1.07, "PBEsol": -1.13, "RPBE": -0.99}, "agreement": "The methods agree on the sign. In r²SCAN, PBEsol and RPBE that flux has a lower activation energy along the interface. They span 0.14 eV, or 12% of the largest."}, "log10_rates": {"about": "The common logarithm of (kT/h) exp(−E/kT), per second, with that migration barrier as E. The prefactor is assumed, and entropies and correlation are left out, so it may be off by a few powers of ten. It's for a defect that is already there.", "at_100_C": {"easiest direction": {"r²SCAN": -4.4, "PBEsol": -3.5, "RPBE": -3.0, "spread": 1.4}, "perfect crystal": {"r²SCAN": 7.6, "PBEsol": 6.4, "RPBE": 7.4, "spread": 1.2}}, "at_400_C": {"easiest direction": {"r²SCAN": 3.6, "PBEsol": 4.1, "RPBE": 4.3, "spread": 0.7}, "perfect crystal": {"r²SCAN": 10.2, "PBEsol": 9.6, "RPBE": 10.1, "spread": 0.6}}}}, "structures": {"of": "the Si vacancy, at the interface, relaxed in r²SCAN", "cell_A": [[7.1153, 4.1324, 0.0], [-7.1577, 4.1324, 0.0], [-0.29, -1.2874, 25.1803]], "interface_at_z_A": 12.59, "symbols": "Ti Ti Ti C C C C C C C Si Si Si Si Si Si Si Si Si Si Si Si Si Ti Ti Ti Ti Ti Ti Ti Ti Ti Ti Ti Ti Ti Ti Ti Ti Ti C C C C C C C C C C C C C C C C C C C C C Ti Si Si Si Si Si Si Si Si Si Si Si Si Si Si Si Si Si Si Si Si Si Si Si Si Si Si Si Si Si Si Si Si Si Si Si Si Si Si Si Si Si Si Si Si Si Si Si Si Si Si Si Si Si Si Si Si", "lowest_form_A": [[0.91, 5.34, 23.76], [-1.34, 1.06, 23.67], [3.35, 1.14, 23.97], [0.28, 1.77, 21.86], [3.36, 1.15, 21.79], [2.33, 4.12, 21.94], [-0.73, 4.65, 21.86], [5.43, 3.49, 21.93], [-2.76, 2.28, 21.94], [-5.85, 2.92, 21.94], [0.93, 2.02, 23.76], [2.78, 3.62, 23.83], [5.71, 2.69, 23.83], [1.05, -0.41, 23.82], [-3.17, 2.8, 23.84], [-1.38, 4.42, 23.72], [-0.02, -0.04, 21.26], [-4.13, 3.52, 21.3], [2.01, 2.32, 21.26], [-1.06, 2.91, 21.24], [-2.12, 5.86, 21.26], [4.02, 4.67, 21.3], [0.96, 5.28, 21.22], [0.08, 4.51, 0.62], [4.76, 4.52, 0.74], [-4.59, 4.48, 0.74], [2.49, 4.54, 2.93], [0.14, 0.38, 2.92], [-2.26, 4.48, 2.92], [1.32, 2.45, 5.04], [-1.06, 6.58, 5.04], [-3.42, 2.46, 5.05], [3.73, 2.47, 7.2], [1.34, 6.58, 7.2], [-1.01, 2.45, 7.12], [-4.57, 4.55, 9.39], [0.18, 4.54, 9.31], [4.94, 4.54, 9.28], [2.56, 4.57, 11.55], [5.42, 3.33, 11.82], [-3.84, 5.26, 14.4], [-0.75, 4.63, 14.38], [5.39, 3.47, 14.28], [2.31, 4.1, 14.28], [-5.85, 2.91, 14.41], [0.28, 1.73, 14.27], [-2.79, 2.31, 14.43], [-2.46, 4.09, 16.89], [0.62, 3.49, 16.84], [-0.43, 6.44, 16.86], [3.68, 2.92, 16.84], [-4.48, 1.71, 16.87], [1.64, 0.55, 16.88], [-1.41, 1.12, 16.84], [-1.09, 2.9, 19.35], [1.98, 2.34, 19.36], [0.95, 5.27, 19.36], [-2.1, 5.87, 19.37], [4.02, 4.67, 19.39], [-4.14, 3.48, 19.39], [-0.04, -0.04, 19.37], [-2.11, 4.5, 11.36], [2.41, 3.08, 0.9], [2.5, 5.98, 0.76], [0.02, 7.24, 0.8], [0.14, 1.77, 0.78], [-2.3, 3.02, 0.75], [-2.25, 5.93, 0.89], [2.53, 1.74, 2.93], [4.86, 3.15, 2.93], [0.15, 5.89, 2.87], [-4.69, 3.12, 2.93], [-2.19, 1.76, 2.92], [0.08, 3.13, 2.87], [-3.47, 5.19, 5.07], [3.72, 3.84, 5.05], [1.28, 5.2, 5.06], [-5.77, 3.85, 5.05], [-1.07, 1.05, 5.03], [-1.01, 3.87, 5.03], [-3.38, 3.86, 7.2], [-1.11, 5.19, 7.19], [1.38, 3.86, 7.16], [3.71, 5.19, 7.16], [6.15, 3.86, 7.15], [1.32, 1.05, 7.2], [-2.12, 3.1, 9.31], [-2.21, 6.01, 9.37], [2.45, 3.17, 9.38], [2.63, 5.9, 9.3], [0.02, 7.18, 9.32], [0.26, 1.94, 9.24], [-4.3, 3.05, 11.48], [-2.18, 1.82, 11.46], [3.1, 2.07, 11.42], [0.23, 5.7, 11.5], [-4.16, 3.48, 13.78], [-1.15, 2.88, 13.67], [-2.14, 5.76, 13.74], [2.01, 2.3, 13.65], [0.91, 5.31, 13.76], [0.0, -0.05, 13.71], [4.04, 4.72, 13.74], [-2.78, 2.31, 16.28], [0.29, 1.72, 16.2], [-0.76, 4.66, 16.26], [-3.82, 5.27, 16.27], [2.31, 4.09, 16.22], [-5.85, 2.91, 16.28], [5.38, 3.48, 16.21], [-1.4, 1.13, 18.74], [1.66, 0.55, 18.76], [0.62, 3.49, 18.74], [-2.45, 4.09, 18.77], [3.68, 2.91, 18.75], [-4.46, 1.72, 18.76], [-0.43, 6.46, 18.75], [0.53, 0.41, 11.07]], "top_of_the_easiest_route_A": [[0.91, 5.34, 23.76], [-1.34, 1.06, 23.67], [3.35, 1.14, 23.97], [0.28, 1.77, 21.86], [3.36, 1.15, 21.79], [2.33, 4.12, 21.94], [-0.73, 4.65, 21.86], [5.43, 3.49, 21.93], [-2.76, 2.28, 21.94], [-5.85, 2.92, 21.94], [0.93, 2.02, 23.76], [2.78, 3.62, 23.83], [5.71, 2.69, 23.83], [1.05, -0.41, 23.82], [-3.17, 2.8, 23.84], [-1.38, 4.42, 23.72], [-0.02, -0.04, 21.26], [-4.13, 3.52, 21.3], [2.01, 2.32, 21.26], [-1.06, 2.91, 21.24], [-2.12, 5.86, 21.26], [4.02, 4.67, 21.3], [0.96, 5.28, 21.22], [0.06, 4.49, 0.62], [4.75, 4.5, 0.74], [-4.61, 4.46, 0.74], [2.45, 4.51, 2.93], [0.11, 0.35, 2.92], [-2.29, 4.45, 2.92], [1.28, 2.41, 5.04], [-1.11, 6.53, 5.03], [-3.46, 2.42, 5.04], [3.65, 2.42, 7.22], [1.3, 6.54, 7.25], [-1.06, 2.4, 7.14], [-4.68, 4.39, 9.38], [-0.02, 4.47, 9.33], [4.92, 4.4, 9.26], [2.34, 4.36, 11.77], [5.4, 3.24, 11.77], [-3.84, 5.28, 14.36], [-0.73, 4.68, 14.45], [5.4, 3.47, 14.25], [2.33, 4.14, 14.28], [-5.84, 2.94, 14.41], [0.3, 1.75, 14.31], [-2.74, 2.35, 14.39], [-2.45, 4.1, 16.89], [0.64, 3.51, 16.85], [-0.42, 6.47, 16.87], [3.69, 2.93, 16.83], [-4.46, 1.73, 16.86], [1.66, 0.56, 16.88], [-1.4, 1.13, 16.84], [-1.08, 2.91, 19.35], [1.99, 2.34, 19.36], [0.96, 5.28, 19.36], [-2.1, 5.88, 19.37], [4.03, 4.68, 19.39], [-4.14, 3.48, 19.39], [-0.03, -0.03, 19.37], [-2.28, 4.28, 11.38], [2.4, 3.06, 0.9], [2.48, 5.96, 0.76], [0.01, 7.22, 0.8], [0.13, 1.75, 0.78], [-2.32, 3.0, 0.74], [-2.26, 5.91, 0.9], [2.5, 1.71, 2.93], [4.83, 3.12, 2.93], [0.12, 5.86, 2.88], [-4.72, 3.09, 2.92], [-2.22, 1.73, 2.92], [0.05, 3.1, 2.87], [-3.5, 5.15, 5.08], [3.67, 3.79, 5.06], [1.24, 5.15, 5.09], [-5.82, 3.78, 5.05], [-1.11, 1.0, 5.04], [-1.05, 3.82, 5.04], [-3.45, 3.79, 7.21], [-1.17, 5.14, 7.16], [1.27, 3.77, 7.19], [3.75, 5.16, 7.12], [6.12, 3.78, 7.16], [1.31, 0.98, 7.16], [-2.28, 2.96, 9.25], [-2.28, 5.89, 9.34], [2.45, 4.93, 9.06], [-0.02, 7.12, 9.41], [0.45, 1.96, 9.15], [-4.5, 2.92, 11.51], [-2.53, 1.58, 11.36], [3.13, 2.16, 10.99], [0.16, 5.66, 11.54], [-4.14, 3.49, 13.76], [-1.06, 2.96, 13.71], [-2.12, 5.75, 13.72], [2.02, 2.35, 13.64], [0.9, 5.33, 13.81], [0.01, -0.02, 13.7], [4.08, 4.75, 13.71], [-2.76, 2.33, 16.26], [0.3, 1.74, 16.22], [-0.74, 4.68, 16.3], [-3.82, 5.28, 16.24], [2.33, 4.11, 16.2], [-5.83, 2.93, 16.28], [5.39, 3.5, 16.2], [-1.4, 1.13, 18.74], [1.67, 0.56, 18.77], [0.63, 3.5, 18.74], [-2.45, 4.1, 18.77], [3.69, 2.92, 18.74], [-4.45, 1.73, 18.76], [-0.42, 6.47, 18.75], [0.08, 3.04, 11.42], [0.41, 0.55, 11.14]]}, "notes_on_the_results": {"doubts": ["For the Si vacancy, at the interface: in this narrow cell its displaced atoms can form a row that closes on its own image, which is no lone defect. Such forms were set aside, with the hops whose proposed paths pass them, though one such form lies 0.19 eV lower in r²SCAN, at the relaxations' settings. "]}, "run_times": ["search for forms and paths on the learned potential PET-MAD, 2 runs (118 atoms): 582 to 2,319 s each on 16 vCPUs (AMD EPYC, Intel Xeon).", "r²SCAN relaxations of forms, paths and saddles in the DFT code, 25 runs (95 to 118 atoms): 101 to 979 s each on 8 vCPUs (AMD EPYC, Intel Xeon).", "search for forms and paths on the learned potential PET-MAD, 14 runs (95 to 118 atoms): 2 to 901 s each on 8 vCPUs (AMD EPYC, Intel Xeon).", "r²SCAN single point, with a search for lower electronic states, in the DFT code, 22 runs (95 to 119 atoms): 285 to 1,173 s each on 8 vCPUs (AMD EPYC, Intel Xeon).", "PBEsol stresses of the perfect crystal, for its lattice, in the DFT code (6 atoms): 76 s on 16 vCPUs (AMD EPYC).", "PBEsol single point, with a search for lower electronic states, in the DFT code, 6 runs (95 to 119 atoms): 203 to 450 s each on 8 vCPUs (AMD EPYC, Intel Xeon).", "RPBE stresses of the perfect crystal, for its lattice, in the DFT code (6 atoms): 59 s on 16 vCPUs (AMD EPYC).", "RPBE single point, with a search for lower electronic states, in the DFT code, 6 runs (95 to 119 atoms): 174 to 217 s each on 8 vCPUs (AMD EPYC)."]}